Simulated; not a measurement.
{"material": "P6/mmm YSi₂(10-11) on P-4m2 InGaSb₂(100) [zincblende (110)]", "family": "metals on semiconductors and insulators", "design": {"substrate": "InGaSb2", "film": "YSi2 P6/mmm", "fit": 1}, "method": "One abrupt interface between two stoichiometric slabs in vacuum, at 0 K, with the film strained to the substrate. Indices are on the axes of each space group's standard setting. Each crystal was relaxed beforehand in r²SCAN+rVV10 in VASP. The learned potential PET-MAD ranked its faces and endings, and with D3 chose the arrangement, and but for magnetic metals and some other magnets set the film's thinning and inner displacements and each slab's far face, which DFT holds as they are. r²SCAN+rVV10 in our DFT code (PAW, 480 eV, dipole correction) relaxed up to 6 Å on each side of the interface, and the same atoms of each slab alone, for up to three pairs of endings. The values are those of the pair with the highest work of separation less the cost of its two cuts, which is the potential's less what the bare slabs gain in DFT. Band edges are those of the unstrained bulk crystals in HSE06, plus any spin–orbit shift from r²SCAN in VASP, lined up by the atoms' potentials in each slab's middle, and followed to the interface along any field there.", "check_against_measurements": {"summary": "The barriers were compared with published measurements on 249 pairs, whatever face was measured and with a pair's two barriers related by its measured gap, and were 0.45 eV off for electrons and 0.53 for holes (root mean square), with the largest misses on wide gaps. Their differences between two substrates under one metal beat predicting none, though for electrons only narrowly without the gaps of over 5 eV, but those between two metals on one substrate didn't: they were 0.44 eV off against 0.38, though 70% of those measured at 0.2 eV or more had the right sign. The works were compared with those of 62 pairs, mostly from liquid drops on ceramics or glass and then raised by 28% (the median by which the solid metals' calculated surface energies exceed their liquids' measured surface tensions), and were 0.76 J/m² too high on average, most of all on nitrides, SiC and diamond, and their differences were worse than predicting none (1.04 against 0.54 J/m²). The dipole is unchecked. Where two metals' barriers were calculated to differ by 0.65 eV or more, the measured difference was typically a third of that, so a ranking of metals is the calculation's, and may not hold in real contacts. The 25 electron barriers that were calculated at 0.6 eV or less, with 1.5 eV or more for holes, were 0.5 eV too low on average. About a fifth of the library was added after this comparison: most of its magnets, ordered alloys and semimetals, every crystal of over 24 atoms, and those with Pr, Nd or a noble gas. Eleven electron barriers with those metals, seven of them Cr's, were then 0.77 eV off, or 0.43 without Cr on BN, which was 2.2 eV too low. Three more were stopped unfinished.", "properties": {"electron barrier": {"bar": "missed, with an error in a change of substrate of 0.63 eV, against a bar of 0.40 and 1.31 for predicting no change", "least_change_taken_as_resolved": "0.65 eV"}, "hole barrier": {"bar": "missed, with an error in a change of substrate of 0.80 eV, against a bar of 0.40 and 1.71 for predicting no change", "least_change_taken_as_resolved": "0.8 eV"}}, "failed": {"a barrier's change between two metals on one substrate": "an error of 0.44 eV, against a bar of 0.40 and 0.38 for predicting no change", "work of separation": "an error in a change of 1.04 J/m², against a bar of 0.45 and 0.54 for predicting no change"}}, "known_limit": "Against measurements of liquid metals on crystals with a gap, this method's works of separation did worse than predicting no change. They are those of ideal, clean faces, and can be many times the measured ones, above all on diamond, SiC and nitrides.", "warnings": ["Under this face, InGaSb₂'s ordered cell has planes with unlike shares of In and Ga, where a random alloy's are alike. So its bare levels and the values belong to this ordering and ending, and needn't be the alloy's.", "InGaSb₂ is a small ordered cell, which stands for a crystal whose mixed atoms are usually disordered. Its gap and band edges may differ from a random one's by a few tenths of an eV.", "Nothing tests how far the two crystals would react in time, or whether this interface could be grown. Other faces, endings or oxygen contents can give very different values."], "caution": "Some of these results are doubtful; see the notes after them.", "substrate": {"formula": "InGaSb2", "space_group": "P-4m2", "lattice_lengths_A": [4.445, 4.445, 6.388], "face": "(100)", "cells_in_the_ending": 1, "outer_planes_before_relaxing": "GaSb, InSb at 2.2 Å", "on_the_relaxed_bare_face": "each element's outermost atom lies at a depth of 0.0 Å for Sb, 0.9 Å for Ga and 2.4 Å for In", "hse06_gap_eV": 0.11, "r2scan_rvv10_gap_without_spin_orbit_coupling_eV": 0.06, "spin_orbit_coupling_included": true, "bare_ionisation_energy_eV": 4.59, "bare_electron_affinity_eV": 4.47}, "film": {"formula": "YSi2", "space_group": "P6/mmm", "lattice_lengths_A": [4.067, 4.067, 3.975], "face": "(10-11)", "cells_in_the_ending": 1, "outer_planes_before_relaxing": "Si, Y at 0.4 Å, Si at 0.9 Å, Si at 2.6 Å", "on_the_relaxed_bare_face": "each element's outermost atom lies at a depth of 0.0 Å for Si and 0.7 Å for Y", "note": "The lattice lengths are the unstrained crystal's, and the bare levels the strained film's.", "bare_work_function_eV": 4.12}, "fit": "4 cells of YSi₂(10-11) on 3 of InGaSb₂(100), with [1-210] along [011], in 85.2 Å² and 120 atoms; the film is strained by +3.1% and −4.4% in the plane and +1.8% along its normal", "values": {"electron_barrier_eV": 0.05, "hole_barrier_eV": 0.07, "work_of_separation_J_per_m2": 0.84, "shortest_distance_across_A": 2.45, "interface_dipole_eV": -0.4}, "standard_errors": {"electron_barrier_eV": 0.2, "hole_barrier_eV": 0.2, "interface_dipole_eV": 0.22, "shortest_distance_across_A": 0.1}, "definitions": {"electron_barrier_eV": "The substrate's conduction edge less the Fermi level.", "hole_barrier_eV": "The Fermi level less the substrate's valence edge.", "work_of_separation_J_per_m2": "The energy to part the interface into two relaxed slabs, with the film still strained.", "shortest_distance_across_A": "The shortest distance between an atom of the substrate and one of the film.", "interface_dipole_eV": "How far joining raises the film's levels against the substrate's, from where a common vacuum level puts them.", "standard_errors": "Rough allowances for tied endings, a field in a slab, charge in r²SCAN's bands or a semimetal's gap on the k-mesh. They aren't statistical, and leave out the method's own error."}, "search": ["the learned potential PET-MAD, with D3's dispersion, relaxed 32 placings of 2 pairs of endings, and has a work of separation of 0.85 J/m² for this one", "InGaSb₂ ends, before relaxing and in one cell of its face, in GaSb, InSb at 2.2 Å", "YSi₂ ends, before relaxing and in one cell of its face, in Si, Y at 0.4 Å, Si at 0.9 Å, Si at 2.6 Å", "InGaSb₂'s indices are on its ordered cell's axes, and its (100) is the (110) face of its parent zincblende"], "other_endings": ["in the same DFT with InGaSb₂ ending in InSb, GaSb at 2.2 Å, which ranks 0.00 J/m² behind: electron barrier 0.01 eV, hole barrier 0.10 eV, dipole −0.22 eV and work of separation 0.84 J/m², with a bare ionisation energy of 4.44 eV for InGaSb₂ and Si–In nearest across (its joined cell's furthest atom, of Sb, moved 0.53 Å; less sure, for charge in r²SCAN's own bands)", "another pair of endings ties with the first, in this ranking or in the potential's alone, so its values could have come first"], "bonding": "shortest distance across 2.45 Å (Si–Ga, the film's atom first); contacts within 1.17 times their covalent radii and 0.7 Å of both atoms' shortest: Si–Ga 2.3 per nm² at 2.45–2.54 Å, Si–Sb 2.3 per nm² at 2.60–2.67 Å, Y–Ga 1.2 per nm² at 3.02 Å, Y–Sb 2.3 per nm² at 3.04–3.16 Å", "structure": {"cell_A": [[4.445, 6.388, 0.0], [-8.889, 6.388, 0.0], [0.0, 0.0, 48.0]], "symbols": "In Sb Ga Sb In Sb Ga Sb In Sb Ga Sb In Sb Ga Sb In Sb Ga Sb In Sb Ga Sb In Sb Ga Sb In Sb Ga Sb In Sb Ga Sb In Sb Ga Sb In Sb Ga Sb In Sb Ga Sb In Sb Ga Sb In Sb Ga Sb In Sb Ga Sb Si Y Si Si Y Si Si Y Si Si Y Si Si Y Si Si Y Si Si Y Si Si Y Si Si Y Si Si Y Si Si Y Si Si Y Si Si Y Si Si Y Si Si Y Si Si Y Si Si Y Si Si Y Si Si Y Si Si Y Si", "substrate_atoms": 60, "positions_from_the_learned_potential_A": [[-4.45, 5.94, 7.64], [-2.23, 10.85, 6.89], [-2.22, 9.63, 9.28], [-4.44, 8.14, 9.34], [-4.44, 6.39, 11.55], [-2.22, 11.07, 11.55], [-2.22, 9.58, 13.78], [-4.44, 8.1, 13.78], [-4.44, 6.39, 16.0], [-2.22, 11.07, 16.0], [-2.22, 9.58, 18.22], [-4.44, 8.1, 18.22], [-4.44, 6.39, 20.44], [-2.22, 11.07, 20.44], [-2.24, 9.61, 22.68], [-4.44, 8.12, 22.63], [-4.47, 6.34, 24.77], [-2.22, 11.02, 24.96], [-2.63, 10.0, 27.49], [-4.34, 7.93, 27.04], [-4.45, 12.33, 7.64], [2.22, 4.46, 6.89], [2.23, 3.25, 9.28], [0.0, 1.75, 9.34], [0.0, 0.0, 11.55], [2.22, 4.68, 11.55], [2.22, 3.19, 13.78], [0.0, 1.71, 13.78], [0.0, 0.0, 16.0], [2.22, 4.68, 16.0], [2.22, 3.19, 18.22], [0.0, 1.71, 18.22], [0.0, 0.0, 20.44], [2.22, 4.68, 20.44], [-6.66, 9.59, 22.66], [0.02, 1.7, 22.68], [-4.45, 12.75, 24.89], [2.19, 4.68, 24.87], [-6.49, 9.43, 26.96], [-0.03, 1.87, 27.08], [-0.01, 5.94, 7.64], [-2.23, 4.46, 6.89], [-2.22, 3.25, 9.28], [0.0, 8.14, 9.34], [-0.0, 6.39, 11.55], [-2.22, 4.68, 11.55], [-2.22, 3.19, 13.78], [-0.0, 8.1, 13.78], [-0.0, 6.39, 16.0], [-2.22, 4.68, 16.0], [-2.22, 3.19, 18.22], [-0.0, 8.1, 18.22], [-0.0, 6.39, 20.44], [-2.22, 4.68, 20.44], [-2.21, 3.15, 22.63], [-0.02, 8.1, 22.69], [-0.06, 6.38, 24.92], [-2.25, 4.65, 24.82], [-2.41, 3.44, 27.16], [0.62, 7.6, 27.36], [-4.62, 3.57, 41.11], [0.41, 7.13, 40.37], [-2.17, 8.99, 40.37], [-2.08, 1.75, 38.33], [-4.72, 3.66, 37.92], [0.47, 7.1, 37.44], [-0.84, 8.08, 35.72], [-2.31, 1.94, 35.25], [-4.87, 3.78, 34.78], [-6.21, 4.76, 33.07], [-0.99, 8.18, 32.63], [-2.47, 2.09, 32.17], [-3.74, 3.0, 30.41], [-0.68, 3.21, 30.07], [-1.08, 8.33, 29.18], [3.16, 5.17, 41.11], [-5.14, 8.73, 40.37], [1.16, 4.19, 40.37], [-3.19, 9.74, 38.33], [3.06, 5.25, 37.92], [-5.09, 8.7, 37.44], [-6.4, 9.68, 35.72], [-3.42, 9.92, 35.25], [2.9, 5.37, 34.78], [1.59, 6.34, 33.06], [-6.5, 9.78, 32.62], [-3.57, 10.04, 32.07], [-4.72, 10.99, 30.19], [-6.17, 4.79, 30.0], [2.2, 3.62, 29.34], [-2.4, 6.76, 41.11], [-1.81, 3.94, 40.37], [-4.4, 5.79, 40.37], [0.14, 4.95, 38.33], [-2.5, 6.85, 37.92], [-1.75, 3.91, 37.44], [-3.06, 4.88, 35.72], [-0.08, 5.13, 35.25], [-2.65, 6.97, 34.78], [-3.97, 7.95, 33.08], [-3.21, 5.0, 32.62], [-0.29, 5.29, 32.13], [-1.48, 6.17, 30.25], [1.57, 6.39, 30.09], [-3.19, 4.92, 29.1], [0.93, 1.97, 41.11], [-7.37, 5.54, 40.37], [-1.06, 1.0, 40.37], [-5.42, 6.55, 38.33], [0.83, 2.06, 37.92], [-7.31, 5.51, 37.44], [-8.62, 6.48, 35.72], [-5.64, 6.73, 35.25], [0.68, 2.18, 34.78], [-0.6, 3.16, 33.06], [-8.74, 6.57, 32.6], [-5.81, 6.87, 32.08], [-6.96, 7.8, 30.24], [-3.94, 7.91, 30.04], [0.01, 0.4, 29.29]], "relaxed_positions_A": [[-4.45, 5.94, 7.64], [-2.23, 10.85, 6.89], [-2.22, 9.63, 9.28], [-4.44, 8.14, 9.34], [-4.44, 6.39, 11.55], [-2.22, 11.07, 11.55], [-2.22, 9.58, 13.78], [-4.44, 8.1, 13.78], [-4.44, 6.39, 16.0], [-2.22, 11.07, 16.0], [-2.22, 9.58, 18.22], [-4.44, 8.1, 18.22], [-4.44, 6.39, 20.44], [-2.22, 11.07, 20.44], [-2.24, 9.62, 22.67], [-4.44, 8.11, 22.64], [-4.44, 6.34, 24.79], [-2.22, 11.04, 24.93], [-2.53, 9.91, 27.41], [-4.32, 7.93, 27.05], [-4.45, 12.33, 7.64], [2.22, 4.46, 6.89], [2.23, 3.25, 9.28], [0.0, 1.75, 9.34], [0.0, 0.0, 11.55], [2.22, 4.68, 11.55], [2.22, 3.19, 13.78], [0.0, 1.71, 13.78], [0.0, 0.0, 16.0], [2.22, 4.68, 16.0], [2.22, 3.19, 18.22], [0.0, 1.71, 18.22], [0.0, 0.0, 20.44], [2.22, 4.68, 20.44], [-6.65, 9.59, 22.66], [0.02, 1.7, 22.68], [-4.46, 12.74, 24.88], [2.19, 4.68, 24.86], [-6.48, 9.44, 26.97], [-0.01, 1.87, 27.05], [-0.01, 5.94, 7.64], [-2.23, 4.46, 6.89], [-2.22, 3.25, 9.28], [0.0, 8.14, 9.34], [0.0, 6.39, 11.55], [-2.22, 4.68, 11.55], [-2.22, 3.19, 13.78], [0.0, 8.1, 13.78], [0.0, 6.39, 16.0], [-2.22, 4.68, 16.0], [-2.22, 3.19, 18.22], [0.0, 8.1, 18.22], [0.0, 6.39, 20.44], [-2.22, 4.68, 20.44], [-2.21, 3.15, 22.63], [-0.02, 8.11, 22.68], [-0.05, 6.39, 24.89], [-2.23, 4.65, 24.81], [-2.38, 3.43, 27.17], [0.6, 7.6, 27.36], [-4.6, 3.56, 41.18], [0.43, 7.13, 40.44], [-2.15, 8.98, 40.44], [-2.06, 1.75, 38.4], [-4.7, 3.65, 38.0], [0.49, 7.1, 37.51], [-0.82, 8.07, 35.79], [-2.28, 1.93, 35.32], [-4.85, 3.77, 34.85], [-6.21, 4.77, 33.09], [-0.97, 8.17, 32.7], [-2.46, 2.07, 32.16], [-3.78, 3.01, 30.43], [-0.7, 3.22, 30.11], [-1.09, 8.28, 29.22], [3.18, 5.16, 41.18], [-5.12, 8.72, 40.44], [1.18, 4.19, 40.44], [-3.17, 9.73, 38.4], [3.08, 5.25, 38.0], [-5.06, 8.69, 37.51], [-6.38, 9.67, 35.79], [-3.4, 9.91, 35.32], [2.93, 5.37, 34.85], [1.58, 6.35, 33.12], [-6.51, 9.79, 32.69], [-3.58, 10.04, 32.1], [-4.74, 11.02, 30.22], [-6.22, 4.8, 30.04], [2.22, 3.61, 29.34], [-2.38, 6.76, 41.18], [-1.79, 3.93, 40.44], [-4.38, 5.78, 40.44], [0.16, 4.94, 38.4], [-2.48, 6.84, 38.0], [-1.73, 3.9, 37.51], [-3.04, 4.88, 35.79], [-0.06, 5.12, 35.32], [-2.63, 6.96, 34.85], [-3.97, 7.94, 33.12], [-3.2, 4.99, 32.68], [-0.27, 5.28, 32.15], [-1.53, 6.16, 30.29], [1.52, 6.4, 30.13], [-3.18, 4.89, 29.1], [0.95, 1.97, 41.18], [-7.35, 5.53, 40.44], [-1.04, 0.99, 40.44], [-5.39, 6.54, 38.4], [0.86, 2.05, 38.0], [-7.29, 5.5, 37.51], [-8.6, 6.47, 35.79], [-5.62, 6.72, 35.32], [0.7, 2.17, 34.85], [-0.63, 3.16, 33.12], [-8.74, 6.58, 32.66], [-5.81, 6.88, 32.09], [-6.99, 7.81, 30.26], [-3.98, 7.95, 30.07], [0.02, 0.4, 29.28]], "largest_force_eV_per_A": 0.022}, "notes_on_the_results": {"warnings": ["r²SCAN inverts InGaSb₂'s bands, at least with spin–orbit coupling, so its shifts are those of its p and s levels at Γ, which were told apart once beforehand. Its edges are less sure for that.", "The Fermi level has reached r²SCAN's own conduction band, whose carriers hold it back, so the barriers are less sure. The edges are read just behind the relaxed atoms."]}, "run_times": ["structure search with the learned potential PET-MAD and D3 (120 atoms): 180 s on 16 vCPUs (AMD EPYC).", "r²SCAN+rVV10 potentials and edges of a bulk crystal in our DFT code (4 atoms): 4 s on 16 vCPUs (AMD EPYC).", "HSE06 band edges of a bulk crystal in our DFT code (4 atoms): 6 s on 16 vCPUs (AMD EPYC).", "r²SCAN+rVV10 relaxation of a slab in our DFT code, 5 runs (60 to 120 atoms): 55 to 262 s each on 16 vCPUs (AMD EPYC).", "r²SCAN+rVV10 single point of a slab in our DFT code, 5 runs (60 to 120 atoms): 27 to 299 s each on 16 vCPUs (AMD EPYC)."]}